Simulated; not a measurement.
{"series": "Wet etching by H₂O₂ with HF, as an oxidant, with 3 further water molecules: Si(SiH₃)–SiH₃, with H or F on the centre", "what_changes": "the number of F groups on the centre", "about": "These values are gathered from the members' own records, and the series may have further members that aren't given here. A pair of members is compared in the methods that have both. The methods disagree on it if two put it in opposite orders, each by more than any stated margin, and it's otherwise too close to tell if one is within that margin. Signs are counted likewise. A percentage is null where the mean size is within the margin. Agreement between methods doesn't show that they're right.", "quantities": [{"quantity": "the free-energy barrier at 25 °C, in kJ/mol, as the largest rise from the separate reactants, their complex or an intermediate", "methods_and_checks": ["Each cluster is a free molecule, whose name gives the bond that breaks after a dash, or as atoms 1 and 2 of its SMILES, and one step's rate isn't a film's etch rate. The functionals' values are def2-TZVPD single points by PySCF 2.15.1, in SMD water unless another continuum is named, on B3LYP-D4's structures, which a learned potential proposed, and with B3LYP-D4's vibrations. Any CCSD(T) is Psi4 1.11's DLPNO, with MP2's correction to the basis limit and ωB97M-V's solvation. The separate reactants are the cluster alone, and the etchant with its waters, each at 1 mol/L but for water, which is pure. Every method's barrier is along the path whose top is the lowest found by ωB97M-V, though it may start from a minimum beside that path, and every method's highest free energy is on that same path, which needn't be the lowest by the other methods. These calculations missed their check against measurements. ωB97M-V's barriers are 13 kJ/mol (17%) off on average for molecules in water, and order 49 of 53 clearly different pairs rightly, but its differences are about as far off as the measured ones are large. Against films' etch rates it's 27 kJ/mol (30%) off for Si, Ge and their compounds, and 44 (54%) too low for metals' oxides. It orders only 24 of 35 clear pairs of films rightly, and wrongly makes nitride faster than silica in dilute HF, and Ge slower than Si in H₂O₂.", "In our oxidations by peroxides, ωB97M-V is on average 14 kJ/mol (about 12% of the barrier) above CCSD(T) at 100 highest saddles whose O–O is over 1.7 Å, by up to 49, but on average level with it at 292 shorter ones. So a barrier with a long O–O is probably too high, and its choice between two mechanisms with unlike O–O lengths is unreliable.", "The products' complex is the lowest oxidised form that was found, which may lie further steps beyond the last saddle.", "The etchant's parts start together, and the cost of bringing them together from a dilute bath is left out."], "members": [{"member": "SiH₂(SiH₃)–SiH₃", "note": "Oxidation in one step. Its zero leaves out the coming together of HF and H₂O₂ from a dilute bath, whose free energy is +10 kJ/mol by ωB97M-V at 1 mol/L, from three waters round each.", "ωB97M-V": 129.9, "PBE0-D3(BJ)": 114.5, "r²SCAN-D4": 80.7, "LC-ωPBE-D3(BJ)": 151.1, "CCSD(T)": 125.6, "ωB97M-V in C-PCM": 136.3}, {"member": "SiH(SiH₃)F–SiH₃", "note": "Oxidation in several steps. Its zero leaves out the coming together of HF and H₂O₂ from a dilute bath, whose free energy is +10 kJ/mol by ωB97M-V at 1 mol/L, from three waters round each. Its record lists a doubt.", "ωB97M-V": 81.2, "PBE0-D3(BJ)": 73.8, "r²SCAN-D4": 46.2, "LC-ωPBE-D3(BJ)": 97.8, "CCSD(T)": 87.6, "ωB97M-V in C-PCM": 91.2}, {"member": "Si(SiH₃)F₂–SiH₃", "note": "Oxidation in several steps. Its zero leaves out the coming together of HF and H₂O₂ from a dilute bath, whose free energy is +10 kJ/mol by ωB97M-V at 1 mol/L, from three waters round each.", "ωB97M-V": 69.0, "PBE0-D3(BJ)": 55.4, "r²SCAN-D4": 28.2, "LC-ωPBE-D3(BJ)": 83.8, "ωB97M-V in C-PCM": 79.8}], "agreement": {"margin": 4.0, "all methods": {"on_each_member's_sign": {"agree": 3, "disagree": 0}, "on_each_pair's_order": {"agree": 3, "disagree": 0}}, "PBE0-D3(BJ) against ωB97M-V": {"on_each_member's_sign": {"agree": 3, "disagree": 0}, "on_each_pair's_order": {"agree": 3, "disagree": 0}, "mean_difference": -12.1, "mean_absolute_difference_as_percent_of_the_mean_size": 13.0, "mean_absolute_difference_in_changes_between_members_as_percent_of_their_mean_size": 13.1}, "r²SCAN-D4 against ωB97M-V": {"on_each_member's_sign": {"agree": 3, "disagree": 0}, "on_each_pair's_order": {"agree": 3, "disagree": 0}, "mean_difference": -41.7, "mean_absolute_difference_as_percent_of_the_mean_size": 44.6, "mean_absolute_difference_in_changes_between_members_as_percent_of_their_mean_size": 23.3}, "LC-ωPBE-D3(BJ) against ωB97M-V": {"on_each_member's_sign": {"agree": 3, "disagree": 0}, "on_each_pair's_order": {"agree": 3, "disagree": 0}, "mean_difference": 17.5, "mean_absolute_difference_as_percent_of_the_mean_size": 18.8, "mean_absolute_difference_in_changes_between_members_as_percent_of_their_mean_size": 10.5}, "ωB97M-V in C-PCM against ωB97M-V": {"on_each_member's_sign": {"agree": 3, "disagree": 0}, "on_each_pair's_order": {"agree": 3, "disagree": 0}, "mean_difference": 9.07, "mean_absolute_difference_as_percent_of_the_mean_size": 9.7, "mean_absolute_difference_in_changes_between_members_as_percent_of_their_mean_size": 7.2}, "CCSD(T) against ωB97M-V": {"on_each_member's_sign": {"agree": 2, "disagree": 0}, "on_each_pair's_order": {"agree": 1, "disagree": 0}, "mean_difference": 1.05, "mean_absolute_difference_as_percent_of_the_mean_size": 5.1, "mean_absolute_difference_in_changes_between_members_as_percent_of_their_mean_size": 22.0}}}, {"quantity": "the path's highest free energy above the separate reactants at 25 °C, in kJ/mol", "methods_and_checks": ["Each cluster is a free molecule, whose name gives the bond that breaks after a dash, or as atoms 1 and 2 of its SMILES, and one step's rate isn't a film's etch rate. The functionals' values are def2-TZVPD single points by PySCF 2.15.1, in SMD water unless another continuum is named, on B3LYP-D4's structures, which a learned potential proposed, and with B3LYP-D4's vibrations. Any CCSD(T) is Psi4 1.11's DLPNO, with MP2's correction to the basis limit and ωB97M-V's solvation. The separate reactants are the cluster alone, and the etchant with its waters, each at 1 mol/L but for water, which is pure. Every method's barrier is along the path whose top is the lowest found by ωB97M-V, though it may start from a minimum beside that path, and every method's highest free energy is on that same path, which needn't be the lowest by the other methods. These calculations missed their check against measurements. ωB97M-V's barriers are 13 kJ/mol (17%) off on average for molecules in water, and order 49 of 53 clearly different pairs rightly, but its differences are about as far off as the measured ones are large. Against films' etch rates it's 27 kJ/mol (30%) off for Si, Ge and their compounds, and 44 (54%) too low for metals' oxides. It orders only 24 of 35 clear pairs of films rightly, and wrongly makes nitride faster than silica in dilute HF, and Ge slower than Si in H₂O₂.", "In our oxidations by peroxides, ωB97M-V is on average 14 kJ/mol (about 12% of the barrier) above CCSD(T) at 100 highest saddles whose O–O is over 1.7 Å, by up to 49, but on average level with it at 292 shorter ones. So a barrier with a long O–O is probably too high, and its choice between two mechanisms with unlike O–O lengths is unreliable.", "The products' complex is the lowest oxidised form that was found, which may lie further steps beyond the last saddle.", "The etchant's parts start together, and the cost of bringing them together from a dilute bath is left out."], "members": [{"member": "SiH₂(SiH₃)–SiH₃", "ωB97M-V": 129.9, "PBE0-D3(BJ)": 114.5, "r²SCAN-D4": 80.7, "LC-ωPBE-D3(BJ)": 151.1, "CCSD(T)": 125.6, "ωB97M-V in C-PCM": 136.3}, {"member": "SiH(SiH₃)F–SiH₃", "ωB97M-V": 81.2, "PBE0-D3(BJ)": 73.8, "r²SCAN-D4": 46.2, "LC-ωPBE-D3(BJ)": 97.8, "CCSD(T)": 87.6, "ωB97M-V in C-PCM": 91.2}, {"member": "Si(SiH₃)F₂–SiH₃", "ωB97M-V": 69.0, "PBE0-D3(BJ)": 55.4, "r²SCAN-D4": 28.2, "LC-ωPBE-D3(BJ)": 83.8, "ωB97M-V in C-PCM": 79.8}], "agreement": {"margin": 4.0, "all methods": {"on_each_member's_sign": {"agree": 3, "disagree": 0}, "on_each_pair's_order": {"agree": 3, "disagree": 0}}, "PBE0-D3(BJ) against ωB97M-V": {"on_each_member's_sign": {"agree": 3, "disagree": 0}, "on_each_pair's_order": {"agree": 3, "disagree": 0}, "mean_difference": -12.1, "mean_absolute_difference_as_percent_of_the_mean_size": 13.0, "mean_absolute_difference_in_changes_between_members_as_percent_of_their_mean_size": 13.1}, "r²SCAN-D4 against ωB97M-V": {"on_each_member's_sign": {"agree": 3, "disagree": 0}, "on_each_pair's_order": {"agree": 3, "disagree": 0}, "mean_difference": -41.7, "mean_absolute_difference_as_percent_of_the_mean_size": 44.6, "mean_absolute_difference_in_changes_between_members_as_percent_of_their_mean_size": 23.3}, "LC-ωPBE-D3(BJ) against ωB97M-V": {"on_each_member's_sign": {"agree": 3, "disagree": 0}, "on_each_pair's_order": {"agree": 3, "disagree": 0}, "mean_difference": 17.5, "mean_absolute_difference_as_percent_of_the_mean_size": 18.8, "mean_absolute_difference_in_changes_between_members_as_percent_of_their_mean_size": 10.5}, "ωB97M-V in C-PCM against ωB97M-V": {"on_each_member's_sign": {"agree": 3, "disagree": 0}, "on_each_pair's_order": {"agree": 3, "disagree": 0}, "mean_difference": 9.07, "mean_absolute_difference_as_percent_of_the_mean_size": 9.7, "mean_absolute_difference_in_changes_between_members_as_percent_of_their_mean_size": 7.2}, "CCSD(T) against ωB97M-V": {"on_each_member's_sign": {"agree": 2, "disagree": 0}, "on_each_pair's_order": {"agree": 1, "disagree": 0}, "mean_difference": 1.05, "mean_absolute_difference_as_percent_of_the_mean_size": 5.1, "mean_absolute_difference_in_changes_between_members_as_percent_of_their_mean_size": 22.0}}}]}